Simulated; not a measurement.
{"formula": "Na9LuSi4S12", "space_group": "C2", "property": "effective masses", "method": {"name": "r²SCAN without spin–orbit coupling or phonons, as the bare bands' conductivity masses, averaged over each edge's carriers at 300 K", "program": "The DFT code and BoltzTraP2 26.3.1", "known_error": "We have no test on bands as narrow as its holes', whose masses depend strongly on the functional, and whose real carriers often hop as small polarons, while in our tests the electrons' masses of 12 semiconductors were 8% off HSE06's."}, "notes": ["A carrier's mass is the harmonic mean over directions.", "The distance to the next band is the least at one k-point, among the states within 0.1 eV of the edge.", "The calculated cell is nearly 2 copies of a smaller one. That folds the bands, so the next band can be the same one, brought from another wavevector.", "The remaining notes are on the crystal's structure and ground state.", "The gap in r²SCAN is typically 20 to 30% too narrow, by our tests."], "values": {"electron_mass_mₑ": 2.5, "electron_masses_by_direction_mₑ": {"along c": 1.8, "along b": 2.2, "normal to the bc plane": 6.3}, "electron_density_of_states_mass_mₑ": 3.3, "effective_density_of_conduction_states_at_300_K_per_cm3": 1.5e+20, "distance_to_the_next_conduction_band_eV": 0.11, "hole_mass_mₑ": 4.1, "hole_masses_by_direction_mₑ": {"at 19° from [101]": 2.3, "along b": 5.1, "at 23° from [10−1]": 9.5}, "hole_density_of_states_mass_mₑ": 5.6, "effective_density_of_valence_states_at_300_K_per_cm3": 3.3e+20, "distance_to_the_next_valence_band_eV": 0.14}, "structure": {"cell": {"a": 14.665, "b": 11.464, "c": 6.628, "beta": 98.59}, "sites": [["Na", "2a", 0, 0, 0], ["Na", "2a", 0, 0.3186, 0], ["Na", "2b", 0, 0.8404, 0.5], ["Na", "4c", 0.2467, 0.1677, 0.2435], ["Na", "4c", 0.249, 0.8418, 0.2546], ["Na", "4c", 0.2482, 0.9847, 0.7548], ["Lu", "2b", 0, 0.4964, 0.5], ["Si", "4c", 0.0786, 0.6643, 0.0227], ["Si", "4c", 0.0795, 0.162, 0.5335], ["S", "4c", 0.1152, 0.3269, 0.3962], ["S", "4c", 0.1153, 0.5099, 0.8653], ["S", "4c", 0.117, 0.6494, 0.3491], ["S", "4c", 0.1269, 0.0149, 0.3854], ["S", "4c", 0.1265, 0.8168, 0.8968], ["S", "4c", 0.1278, 0.1639, 0.8494]], "relaxed_in": "r²SCAN", "starting_structure": "a guess, made by putting other elements into another crystal's structure, and relaxing or resizing it with learned potentials"}, "ground_state": {"method": "r²SCAN", "program": "dft", "energy_above_hull_meV_per_atom": 0, "magnetic_order": "none"}, "run_times": {"this_property": ["r²SCAN single point with band energies, 5 runs (26 atoms, 24 k-points): from 31 s (bands at 37 k-points) to 1.8 min (bands at 320 k-points) on 16 vCPUs, summing to 5.8 min.", "r²SCAN single point with band energies (26 atoms, 24 k-points, bands at 1 k-point): 42 s on 4 vCPUs (Intel Xeon).", "BoltzTraP2, band interpolation and Boltzmann transport (26 atoms, 7 bands, 528 irreducible k-points): 5 s on 4 vCPUs (Intel Xeon).", "Together these used 95 vCPU-minutes."]}}